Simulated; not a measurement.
{"title": "Ordered monolayers of R–NH₂ (R = octadecyl) on bare β-Ga₂O₃(010)", "method": "Plane-wave PAW DFT in VASP 6.6.1, at 0 K with no vibrations. rev-vdW-DF2 relaxed the structures, and r²SCAN+rVV10, optB88-vdW and BEEF-vdW are single points on those. The three vdW-DFs use VASP's recommended PAW datasets at 500 eV, and r²SCAN+rVV10 harder ones at 600 eV. The single points have real-space projectors, a dipole correction and on a metal a finer mesh of k-points than the relaxations. Smearing is Gaussian, of 0.15 eV on a metal and otherwise 0.03, and energies are extrapolated to none. At each density, rigid molecules with extended chains were packed from random starts, the learned potential PET-MAD-S with D3 relaxed and varied the best of those, and DFT relaxed the lowest few. The free molecule is the lowest of up to four conformers, with its chain extended. A second search on the potential began from the lowest arrangements of the heads and their protons that it had found with ethyl tails.", "known_errors": "This kind of calculation missed our marks against measured monolayers, each of which was compared at its measured density, or else at the one with the lowest energy per molecule. For 33 layers the change of work function was off by 0.5 to 0.6 eV (69 to 87%, by the functional), mostly too negative, which is about as poor as guessing one value. Only 8 of those were measured from a clean face, and there rev-vdW-DF2 was off by 0.4 eV (56%). The tilts of 22 were off by 23° (109%), mostly too large. The thicknesses of 13 were off by 18%, and the densities of 18 by 19%, both mostly too small. The energies are unchecked. A second, harder search of 55 random layers found a packing over 0.1 eV lower for 3 of them, by up to 0.3 eV (16%). It moved their changes of work function, which depend strongly on the packing, by about 0.14 eV (12%) on average, and by up to 1.6 eV. Finer k-points moved 16 layers' energies by at most 0.02 eV (0.3% on average). The layer is a perfect crystal with at most three molecules in its cell, on a flat face. So small a cell can space the heads unevenly, which overstates a layer's crowding. A real layer has disordered chains, domains and pinholes, and may rebuild the face, as thiolates do on Cu, Ag and Au by binding adatoms. The search started from the stated form of the head, with acidic protons free to move, so another form may be lower. No barrier to forming the layer, or to its falling apart, was calculated. The energies leave out the entropy that a gas loses on binding, and any solvent, so they don't by themselves say which density forms. ", "face": {"name": "bare β-Ga₂O₃(010)", "made": "The slab was cut from the bulk crystal, with 6 planes, of which the lowest 2 are held. Its back is bare and relaxed. It keeps the lattice constants of r²SCAN+rVV10, and was relaxed again in each layer's own cell.", "known_error": "The values are for the face as it was prepared, unless a doubt says otherwise. "}, "molecule": {"formula": "C₁₈H₃₉N", "smiles": "NCCCCCCCCCCCCCCCCCC", "R": "octadecyl"}, "equation": "R–NH₂ → RNH₂*", "notation": "* marks what is on the face, and a negative energy is downhill from the clean face and the gas. A tilt is from the face's normal, and the thickness runs from the clean face's highest atom to each molecule's highest, both other than H, and is averaged over the cell's molecules. The change of work function is that of the vacuum level over the face, against that under the slab. It leaves out band bending.", "layers": [{"molecules_per_nm²": 4.37, "area_per_molecule_Å²": 22.9, "molecules_in_the_cell": 3, "k_points": "2×3", "energy_of_the_equation_per_molecule_eV": {"rev-vdW-DF2": -3.0, "r²SCAN+rVV10": -3.13, "optB88-vdW": -3.68}, "energy_per_area_in_rev-vdW-DF2_eV_per_nm²": -13.1, "tilt_of_each_tail_degrees": [41, 40, 39], "thickness_Å": 19.0, "gauche_bonds_within_the_cell's_tails": 0, "each_molecule's_bonds_to_the_face_Å": ["N–Ga 2.06", "N–Ga 2.00", "N–Ga 2.04"], "packings_relaxed_with_the_potential": 240, "DFT's_other_packings_above_it_eV_per_molecule": [0.02, 0.06], "notes_on_the_results": {"doubts": ["One of the face's O has moved by 0.9 Å under the layer, and the values include that change of the face."]}}, {"molecules_per_nm²": 2.91, "area_per_molecule_Å²": 34.4, "molecules_in_the_cell": 2, "k_points": "2×3", "energy_of_the_equation_per_molecule_eV": {"rev-vdW-DF2": -3.07, "r²SCAN+rVV10": -3.19, "optB88-vdW": -3.72}, "energy_per_area_in_rev-vdW-DF2_eV_per_nm²": -8.9, "tilt_of_each_tail_degrees": [57, 60], "thickness_Å": 14.1, "gauche_bonds_within_the_cell's_tails": 0, "each_molecule's_bonds_to_the_face_Å": ["N–Ga 2.03", "N–Ga 2.05"], "packings_relaxed_with_the_potential": 240, "DFT's_other_packings_above_it_eV_per_molecule": [0.01, 0.02], "notes_on_the_results": {"doubts": ["One of the face's O has moved by 0.9 Å under the layer, and the values include that change of the face."]}}, {"molecules_per_nm²": 1.46, "area_per_molecule_Å²": 68.7, "molecules_in_the_cell": 1, "k_points": "2×3", "energy_of_the_equation_per_molecule_eV": {"rev-vdW-DF2": -3.34, "r²SCAN+rVV10": -3.52, "optB88-vdW": -4.0}, "energy_per_area_in_rev-vdW-DF2_eV_per_nm²": -4.9, "tilt_of_each_tail_degrees": [75], "thickness_Å": 7.5, "gauche_bonds_within_the_cell's_tails": 0, "each_molecule's_bonds_to_the_face_Å": ["N–Ga 2.02"], "packings_relaxed_with_the_potential": 236, "DFT's_other_packings_above_it_eV_per_molecule": [0.02, 0.13]}], "between_the_densities": {"molecules_per_nm²_with_the_lowest_energy_per_molecule": {"rev-vdW-DF2": 1.46, "r²SCAN+rVV10": 1.46, "optB88-vdW": 1.46, "BEEF-vdW": 1.46}, "one_density_is_within_0.05_eV_of_the_lowest_in_every_method": true, "energy_of_each_added_molecule_eV": {"from 1.46 to 2.91 per nm²": {"r²SCAN+rVV10": -2.9, "optB88-vdW": -3.4}, "from 2.91 to 4.37 per nm²": {"optB88-vdW": -3.6, "BEEF-vdW": -1.9}}, "note": "An added molecule's energy is a small difference between two layers, which magnifies their errors several times."}, "structure_of_one_layer": {"molecules_per_nm²": 4.37, "cell_Å": [[2.884, 11.854, 0.0], [-5.797, 0.0, 0.0], [0.0, 0.0, 54.0]], "atoms_Å": ["Ga -2.88 7.38 1.37 held", "Ga -0.05 4.48 1.37 held", "Ga 1.46 10.06 1.40 held", "Ga -4.38 1.80 1.40 held", "O -1.26 7.88 1.00 held", "O -1.66 3.98 1.00 held", "O 1.37 8.22 1.04 held", "O -4.30 3.64 1.04 held", "O -4.34 0.07 1.01 held", "O 1.42 11.79 1.01 held", "Ga -1.46 0.98 2.49 held", "Ga -1.47 10.88 2.49 held", "Ga -2.79 4.06 2.47 held", "Ga -0.13 7.80 2.47 held", "O 0.07 2.01 2.72 held", "O -2.99 9.85 2.72 held", "O -2.98 2.07 2.68 held", "O 0.05 9.79 2.68 held", "O 0.10 5.85 2.57 held", "O -3.03 6.01 2.57 held", "Ga -2.89 6.89 4.24", "Ga 0.03 4.92 4.21", "Ga 1.55 9.95 4.31", "Ga -4.45 1.92 4.21", "O -1.27 7.76 4.11", "O -1.61 4.08 4.11", "O 1.37 7.97 4.20", "O -4.20 3.89 4.16", "O -4.32 0.00 4.12", "O -1.52 0.01 4.11", "Ga -1.47 0.95 5.68", "Ga -1.42 10.84 5.67", "Ga -2.72 4.02 5.70", "Ga -0.08 7.85 5.65", "O 0.10 1.97 5.68", "O -3.11 10.14 5.88", "O -3.03 2.06 5.71", "O 0.09 9.80 5.64", "O 0.07 5.90 5.76", "O -2.91 5.92 5.82", "Ga -2.88 6.94 7.40", "Ga 0.00 4.94 7.35", "Ga 1.80 10.10 7.63", "Ga -4.49 1.90 7.15", "O -1.32 7.93 7.16", "O -1.44 3.74 7.24", "O 1.44 8.07 7.27", "O -4.15 3.87 7.30", "O -1.27 11.89 7.22", "O -1.46 0.35 7.44", "Ga -1.30 2.04 8.31", "Ga -1.19 10.89 8.79", "Ga -3.23 4.23 9.00", "Ga -0.06 7.87 8.57", "O 0.43 2.04 8.82", "O -2.74 9.99 9.01", "O -2.50 2.60 9.54", "O 0.29 9.79 8.79", "O 0.27 6.02 8.78", "O -2.65 5.94 8.93", "N -1.21 7.81 10.27", "C -0.54 7.54 11.56", "C 0.71 8.38 11.82", "C 1.08 8.35 13.31", "C 2.29 9.20 13.70", "C 2.50 9.26 15.21", "C 3.71 10.09 15.65", "C 3.84 10.21 17.17", "C 5.03 11.05 17.62", "C 5.14 11.21 19.13", "C 6.33 12.06 19.57", "C 6.43 12.23 21.09", "C 7.62 13.09 21.53", "C 7.71 13.26 23.05", "C 8.91 14.10 23.50", "C 8.99 14.27 25.01", "C 10.19 15.10 25.47", "C 10.27 15.27 26.99", "C 11.49 16.08 27.44", "H -1.83 7.01 9.99", "H -1.80 8.66 10.27", "H -0.28 6.47 11.57", "H -1.25 7.69 12.39", "H 1.55 8.02 11.19", "H 0.54 9.42 11.49", "H 1.25 7.31 13.63", "H 0.21 8.71 13.89", "H 2.17 10.23 13.30", "H 3.20 8.81 13.21", "H 2.60 8.23 15.61", "H 1.59 9.67 15.68", "H 3.64 11.10 15.21", "H 4.63 9.64 15.24", "H 3.91 9.20 17.62", "H 2.91 10.65 17.58", "H 5.97 10.59 17.23", "H 4.97 12.05 17.15", "H 4.20 11.66 19.52", "H 5.21 10.21 19.61", "H 7.27 11.61 19.20", "H 6.26 13.06 19.10", "H 5.49 12.69 21.47", "H 6.49 11.24 21.57", "H 7.55 14.08 21.05", "H 8.55 12.63 21.16", "H 7.77 12.26 23.53", "H 6.78 13.72 23.42", "H 8.86 15.10 23.02", "H 9.84 13.64 23.13", "H 8.06 14.74 25.38", "H 9.03 13.27 25.49", "H 10.16 16.09 24.99", "H 11.13 14.62 25.11", "H 9.34 15.77 27.34", "H 10.28 14.28 27.47", "H 11.49 17.08 26.98", "H 12.42 15.58 27.13", "H 11.52 16.21 28.53", "N -3.96 0.37 10.28", "C -3.79 0.04 11.71", "C -2.43 0.51 12.22", "C -2.35 0.61 13.74", "C -1.09 1.33 14.21", "C -1.03 1.55 15.72", "C 0.20 2.34 16.17", "C 0.27 2.55 17.68", "C 1.48 3.36 18.12", "C 1.56 3.56 19.64", "C 2.77 4.38 20.08", "C 2.84 4.58 21.59", "C 4.05 5.40 22.04", "C 4.12 5.60 23.55", "C 5.34 6.40 24.00", "C 5.41 6.60 25.51", "C 6.64 7.37 25.99", "C 6.70 7.55 27.50", "C 7.95 8.28 27.97", "H -4.86 0.86 10.08", "H -3.30 1.16 10.02", "H -3.93 -1.05 11.87", "H -4.59 0.54 12.29", "H -1.63 -0.14 11.82", "H -2.24 1.51 11.79", "H -2.42 -0.39 14.21", "H -3.24 1.17 14.11", "H -1.02 2.31 13.70", "H -0.20 0.76 13.89", "H -1.05 0.57 16.24", "H -1.94 2.08 16.05", "H 0.21 3.32 15.65", "H 1.12 1.81 15.83", "H 0.27 1.56 18.19", "H -0.66 3.06 18.02", "H 2.41 2.85 17.78", "H 1.48 4.34 17.62", "H 0.63 4.06 19.98", "H 1.57 2.57 20.14", "H 3.69 3.88 19.73", "H 2.75 5.36 19.58", "H 1.91 5.08 21.94", "H 2.86 3.59 22.10", "H 4.04 6.38 21.53", "H 4.98 4.90 21.69", "H 4.12 4.62 24.05", "H 3.20 6.11 23.89", "H 5.35 7.39 23.50", "H 6.26 5.89 23.66", "H 4.49 7.12 25.85", "H 5.38 5.61 26.01", "H 6.67 8.36 25.50", "H 7.55 6.84 25.65", "H 5.80 8.10 27.84", "H 6.64 6.56 27.99", "H 8.04 9.27 27.49", "H 8.86 7.70 27.71", "H 7.96 8.43 29.06", "N -4.68 4.16 10.44", "C -4.37 3.94 11.86", "C -3.24 4.82 12.37", "C -3.08 4.72 13.89", "C -1.91 5.54 14.43", "C -1.80 5.57 15.95", "C -0.62 6.41 16.43", "C -0.52 6.55 17.95", "C 0.67 7.40 18.40", "C 0.77 7.57 19.91", "C 1.96 8.42 20.35", "C 2.05 8.60 21.86", "C 3.25 9.44 22.30", "C 3.34 9.62 23.82", "C 4.55 10.44 24.27", "C 4.62 10.61 25.79", "C 5.84 11.41 26.26", "C 5.90 11.57 27.78", "C 7.13 12.34 28.24", "H -5.20 3.35 10.03", "H -5.19 5.04 10.20", "H -4.10 2.88 11.99", "H -5.28 4.12 12.46", "H -2.29 4.53 11.86", "H -3.43 5.87 12.08", "H -2.94 3.65 14.18", "H -4.01 5.05 14.38", "H -2.01 6.58 14.07", "H -0.96 5.17 14.00", "H -1.72 4.54 16.35", "H -2.74 5.98 16.38", "H -0.69 7.42 15.99", "H 0.32 5.97 16.04", "H -0.45 5.54 18.41", "H -1.46 7.00 18.34", "H 1.61 6.94 18.02", "H 0.61 8.39 17.92", "H -0.17 8.03 20.29", "H 0.82 6.58 20.40", "H 2.90 7.95 19.98", "H 1.91 9.41 19.86", "H 1.12 9.08 22.23", "H 2.10 7.61 22.35", "H 3.21 10.43 21.82", "H 4.19 8.96 21.94", "H 3.37 8.62 24.30", "H 2.41 10.10 24.18", "H 4.52 11.43 23.78", "H 5.48 9.95 23.91", "H 3.70 11.11 26.14", "H 4.63 9.61 26.27", "H 5.84 12.40 25.78", "H 6.76 10.90 25.91", "H 4.98 12.09 28.12", "H 5.88 10.57 28.26", "H 7.17 13.34 27.79", "H 8.06 11.81 27.96", "H 7.15 12.47 29.34"]}, "run_times": ["rev-vdW-DF2 relaxation of a molecule in VASP, with the learned potential PET-MAD-S choosing the steps, 2 runs (58 atoms): 467 to 495 s each on 32 vCPUs (AMD EPYC).", "single points of a molecule in VASP, in rev-vdW-DF2, optB88-vdW, BEEF-vdW (58 atoms): 461 s on 32 vCPUs (AMD EPYC).", "single points of a molecule in VASP, in r²SCAN+rVV10 (58 atoms): 605 s on 32 vCPUs (AMD EPYC).", "search over packings with the learned potential PET-MAD-S and D3, 12 runs (80 to 234 atoms): 348 to 1,664 s each on 32 vCPUs (AMD EPYC, Intel Xeon).", "rev-vdW-DF2 relaxation in VASP, with the learned potential PET-MAD-S choosing the steps, 13 runs (60 to 234 atoms): 532 to 2,855 s each on 32 vCPUs (AMD EPYC, Intel Xeon).", "single points in VASP, in rev-vdW-DF2, optB88-vdW, BEEF-vdW, 4 runs (60 to 234 atoms): 1,034 to 2,005 s each on 32 vCPUs (AMD EPYC, Intel Xeon).", "single points in VASP, in r²SCAN+rVV10, 4 runs (60 to 234 atoms): 3,787 to 7,776 s each on 32 vCPUs (AMD EPYC, Intel Xeon).", "single points in VASP, in rev-vdW-DF2, with spin, 3 runs (118 to 234 atoms): 1,365 to 2,996 s each on 32 vCPUs (AMD EPYC, Intel Xeon).", "search over packings with the learned potential PET-MAD-S and D3, 6 runs (70 to 118 atoms): 253 to 728 s each on 16 vCPUs (AMD EPYC, Intel Xeon)."]}